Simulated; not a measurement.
{"formula": "La2SiO4(CO3)", "space_group": "P-1", "property": "phonon spectrum", "method": {"name": "harmonic phonons by finite displacements in r²SCAN", "program": "The DFT code for the forces and phonopy 4.13 for the interpolation, with our own scripts for the force constants and sums", "known_error": "In our tests of r²SCAN on insulators without moments, the highest optical frequency at Γ, without any longitudinal shift, was typically 1.3% from the measured one (91 crystals) and the entropy at 298 K 1.2% (62), with nine in ten within about 6 and 4%, but one soft polar mode was 30% too low."}, "notes": ["The force constants are from frozen waves at 8 distinct wavevectors, on a superlattice that is at least 13 Å across.", "The LO–TO splitting is from Born charges and ε∞ found by perturbation theory with r²SCAN.", "The optical frequencies at Γ are without the shift of the longitudinal modes.", "The sums over the modes are given whether or not the crystal survives to each temperature, and leave out anharmonicity and thermal expansion.", "An instability between the calculated wavevectors could be missed, as could a weak one to a uniform strain.", "The Debye temperature is that of a Debye spectrum with the same mean frequency, and can lie far from the usual one, which rests on the sound waves.", "The dispersion's lines are in the reciprocal axes of the conventional cell, and run from Γ up to the wave that doubles the primitive cell. A point with * is interpolated, which is least sure for the lowest branches, and can make a real mode imaginary. At ζ = 0 the longitudinal modes have their shift for that direction.", "Wavevectors q are in the reciprocal axes of the conventional cell.", "The remaining notes are on the crystal's structure and ground state.", "The gap in r²SCAN is typically 20 to 30% too narrow, by our tests."], "structure": {"cell": {"a": 6.751, "b": 6.759, "c": 7.028, "alpha": 94.42, "beta": 117.38, "gamma": 90.76}, "sites": [["La", "2i", 0.2177, 0.361, 0.2888], ["La", "2i", 0.2496, 0.0956, 0.7886], ["Si", "2i", 0.2471, 0.8502, 0.2711], ["C", "2i", 0.3155, 0.5969, 0.7666], ["O", "2i", 0.0141, 0.723, 0.1013], ["O", "2i", 0.1628, 0.0181, 0.3987], ["O", "2i", 0.1735, 0.7255, 0.7531], ["O", "2i", 0.2407, 0.4244, 0.6617], ["O", "2i", 0.3647, 0.9706, 0.1539], ["O", "2i", 0.4036, 0.6916, 0.4278], ["O", "2i", 0.475, 0.3613, 0.1201]], "relaxed_in": "r²SCAN", "starting_structure": "a guess, made by putting other elements into another crystal's structure, and relaxing or resizing it with learned potentials"}, "values": {"has_imaginary_modes": false, "highest_frequency_cm-1": 1525, "optical_frequencies_at_gamma_cm-1": [65, 68, 86, 93, 112, 121, 125, 128, 146, 149, 156, 163, 170, 174, 186, 195, 198, 204, 219, 220, 224, 229, 237, 237, 249, 249, 255, 263, 264, 278, 302, 314, 325, 359, 401, 420, 440, 473, 496, 503, 517, 519, 539, 680, 680, 720, 721, 820, 826, 833, 834, 840, 847, 878, 885, 925, 952, 1109, 1110, 1402, 1436, 1460, 1466], "highest_longitudinal_frequency_at_gamma_cm-1": 1525, "frequencies_at_zone_boundary_cm-1": {"q = (0, 0, 1/2)": [48, 62, 63, 72, 86, 88, 109, 117, 120, 134, 139, 143, 145, 145, 166, 168, 174, 197, 198, 202, 211, 215, 222, 228, 233, 234, 242, 246, 257, 260, 266, 268, 282, 312, 315, 326, 386, 396, 414, 437, 495, 500, 501, 515, 524, 537, 679, 682, 720, 721, 823, 825, 834, 838, 851, 865, 889, 895, 944, 952, 1109, 1110, 1414, 1426, 1467, 1477], "q = (0, 1/2, 0)": [49, 60, 61, 68, 74, 104, 110, 117, 129, 139, 141, 147, 157, 161, 166, 179, 185, 193, 194, 204, 208, 222, 224, 228, 231, 237, 239, 246, 249, 263, 264, 284, 289, 311, 329, 335, 364, 390, 400, 437, 468, 493, 508, 515, 527, 562, 678, 681, 718, 719, 825, 830, 831, 836, 844, 849, 880, 886, 937, 981, 1109, 1110, 1410, 1447, 1474, 1504], "q = (1/2, 0, 0)": [60, 70, 77, 78, 87, 92, 103, 132, 133, 143, 145, 151, 154, 164, 170, 170, 176, 186, 196, 199, 208, 213, 222, 231, 237, 246, 248, 252, 253, 254, 263, 282, 292, 303, 325, 327, 378, 383, 400, 431, 482, 491, 517, 521, 527, 544, 678, 681, 719, 719, 817, 829, 832, 838, 843, 851, 898, 920, 931, 947, 1109, 1111, 1406, 1412, 1490, 1521], "q = (1/2, 0, 1/2)": [61, 67, 74, 79, 90, 97, 110, 114, 123, 141, 147, 149, 156, 159, 163, 182, 187, 191, 195, 203, 210, 216, 219, 229, 236, 239, 246, 253, 258, 267, 268, 277, 277, 309, 315, 333, 362, 383, 396, 437, 476, 490, 509, 524, 530, 551, 679, 680, 718, 719, 820, 825, 836, 840, 844, 846, 886, 918, 947, 955, 1109, 1110, 1405, 1421, 1482, 1492], "q = (0, 1/2, 1/2)": [62, 71, 82, 83, 99, 108, 112, 114, 126, 130, 146, 146, 166, 167, 170, 185, 185, 191, 192, 207, 211, 214, 215, 218, 229, 235, 240, 248, 252, 265, 267, 275, 290, 308, 329, 341, 362, 380, 415, 420, 472, 494, 510, 516, 535, 552, 679, 681, 718, 719, 823, 826, 828, 843, 845, 854, 893, 896, 920, 981, 1109, 1110, 1428, 1437, 1456, 1487], "q = (1/2, 1/2, 1/2)": [74, 78, 80, 95, 98, 103, 112, 119, 130, 143, 151, 154, 154, 155, 172, 176, 184, 189, 202, 203, 205, 218, 220, 223, 242, 244, 248, 252, 263, 275, 278, 279, 290, 308, 332, 346, 359, 376, 376, 408, 468, 491, 509, 521, 539, 566, 678, 681, 715, 717, 819, 826, 834, 840, 845, 848, 879, 918, 921, 968, 1109, 1110, 1414, 1442, 1481, 1488], "q = (1/2, 1/2, 0)": [74, 78, 88, 91, 96, 105, 121, 126, 127, 136, 147, 156, 159, 169, 171, 181, 194, 196, 198, 200, 203, 210, 220, 226, 235, 241, 242, 250, 253, 264, 276, 280, 301, 316, 330, 337, 367, 383, 393, 401, 472, 481, 524, 527, 532, 550, 680, 682, 716, 716, 823, 827, 835, 835, 841, 850, 888, 901, 930, 965, 1109, 1110, 1411, 1433, 1483, 1516]}, "dispersion_cm-1": {"(ζ, 0, 0)": {"ζ = 0": [0, 0, 0, 65, 69, 86, 93, 115, 121, 125, 128, 146, 152, 156, 164, 170, 183, 186, 195, 198, 205, 220, 224, 228, 233, 237, 249, 249, 255, 260, 264, 278, 302, 311, 325, 336, 359, 401, 420, 440, 480, 496, 509, 517, 530, 539, 680, 680, 720, 721, 820, 826, 834, 834, 842, 847, 885, 920, 938, 952, 1109, 1110, 1402, 1437, 1466, 1525], "ζ = 1/4*": [38, 45, 66, 72, 85, 92, 105, 109, 128, 131, 138, 146, 154, 158, 167, 173, 179, 184, 189, 202, 204, 217, 225, 232, 233, 243, 246, 251, 253, 261, 262, 276, 302, 314, 322, 326, 364, 400, 408, 434, 480, 495, 511, 520, 528, 543, 679, 681, 719, 721, 818, 829, 831, 837, 841, 850, 891, 921, 935, 950, 1108, 1111, 1403, 1424, 1479, 1523], "ζ = 1/2": [60, 70, 77, 78, 87, 92, 103, 132, 133, 143, 145, 151, 154, 164, 170, 170, 176, 186, 196, 199, 208, 213, 222, 231, 237, 246, 248, 252, 253, 254, 263, 282, 292, 303, 325, 327, 378, 383, 400, 431, 482, 491, 517, 521, 527, 544, 678, 681, 719, 719, 817, 829, 832, 838, 843, 851, 898, 920, 931, 947, 1109, 1111, 1406, 1412, 1490, 1521]}, "(0, ζ, 0)": {"ζ = 0": [0, 0, 0, 65, 73, 86, 93, 116, 121, 126, 128, 146, 150, 156, 168, 170, 183, 186, 197, 198, 213, 219, 220, 224, 229, 237, 241, 249, 255, 260, 264, 278, 302, 305, 325, 347, 359, 401, 420, 440, 474, 496, 507, 517, 534, 539, 680, 680, 720, 721, 826, 830, 833, 834, 844, 847, 879, 885, 952, 967, 1109, 1110, 1402, 1459, 1466, 1501], "ζ = 1/4*": [30, 36, 65, 67, 76, 88, 103, 114, 122, 134, 139, 145, 153, 154, 170, 172, 181, 191, 193, 200, 216, 217, 221, 226, 231, 237, 240, 250, 252, 261, 270, 273, 292, 316, 327, 337, 361, 398, 413, 438, 469, 494, 508, 517, 528, 554, 679, 681, 719, 720, 825, 830, 832, 835, 844, 848, 879, 886, 943, 976, 1109, 1111, 1406, 1452, 1471, 1502], "ζ = 1/2": [49, 60, 61, 68, 74, 104, 110, 117, 129, 139, 141, 147, 157, 161, 166, 179, 185, 193, 194, 204, 208, 222, 224, 228, 231, 237, 239, 246, 249, 263, 264, 284, 289, 311, 329, 335, 364, 390, 400, 437, 468, 493, 508, 515, 527, 562, 678, 681, 718, 719, 825, 830, 831, 836, 844, 849, 880, 886, 937, 981, 1109, 1110, 1410, 1447, 1474, 1504]}, "(0, 0, ζ)": {"ζ = 0": [0, 0, 0, 65, 68, 86, 93, 115, 121, 125, 128, 146, 154, 156, 170, 171, 175, 186, 198, 200, 214, 220, 224, 227, 235, 237, 248, 249, 255, 259, 264, 274, 302, 305, 325, 325, 359, 401, 421, 441, 496, 496, 503, 517, 519, 539, 680, 680, 720, 721, 826, 826, 834, 839, 847, 871, 884, 885, 949, 952, 1109, 1110, 1402, 1444, 1466, 1474], "ζ = 1/4*": [34, 41, 62, 67, 83, 89, 96, 110, 117, 125, 131, 143, 151, 157, 165, 172, 176, 189, 201, 201, 212, 219, 223, 225, 231, 235, 243, 253, 257, 260, 265, 267, 294, 309, 320, 326, 369, 407, 413, 440, 494, 499, 503, 516, 521, 538, 679, 682, 720, 721, 824, 825, 834, 839, 850, 868, 885, 892, 946, 952, 1109, 1110, 1406, 1437, 1466, 1476], "ζ = 1/2": [48, 62, 63, 72, 86, 88, 109, 117, 120, 134, 139, 143, 145, 145, 166, 168, 174, 197, 198, 202, 211, 215, 222, 228, 233, 234, 242, 246, 257, 260, 266, 268, 282, 312, 315, 326, 386, 396, 414, 437, 495, 500, 501, 515, 524, 537, 679, 682, 720, 721, 823, 825, 834, 838, 851, 865, 889, 895, 944, 952, 1109, 1110, 1414, 1426, 1467, 1477]}}, "density_of_states": {"bin_width_cm-1": 100, "percent_of_modes": [8, 21, 21, 8, 6, 6, 3, 3, 11, 4, 0, 3, 0, 0, 5, 1]}, "mean_frequency_cm-1": 470, "mean_frequency_by_element_cm-1": {"La": 135, "Si": 580, "C": 1007, "O": 474}, "debye_temperature_of_the_mean_frequency_K": 902, "widest_gap_cm-1": 289, "branch_groups": [{"branches": 36, "range_cm-1": [0, 352], "kinetic_energy_percent": {"O": 58, "La": 33}}, {"branches": 4, "range_cm-1": [359, 442], "kinetic_energy_percent": {"O": 95}}, {"branches": 6, "range_cm-1": [467, 566], "kinetic_energy_percent": {"O": 78, "Si": 21}}, {"branches": 2, "range_cm-1": [678, 683], "kinetic_energy_percent": {"O": 91}}, {"branches": 2, "range_cm-1": [715, 721], "kinetic_energy_percent": {"O": 92}}, {"branches": 10, "range_cm-1": [817, 986], "kinetic_energy_percent": {"O": 58, "Si": 26, "C": 16}}, {"branches": 2, "range_cm-1": [1107, 1112], "kinetic_energy_percent": {"O": 100}}, {"branches": 4, "range_cm-1": [1401, 1525], "kinetic_energy_percent": {"C": 73, "O": 27}}], "zero_point_energy_meV_per_atom": 87.5, "vibrational_free_energy_meV_per_atom": {"50 K": 87, "100 K": 86, "200 K": 76, "298 K": 60, "600 K": -21, "1000 K": -181}, "vibrational_entropy_J_per_K_mol_atoms": {"50 K": 1.4, "100 K": 5.1, "200 K": 12.6, "298 K": 18.7, "600 K": 32.3, "1000 K": 43.9}, "isochoric_heat_capacity_J_per_K_mol_atoms": {"50 K": 3.1, "100 K": 8.0, "200 K": 13.7, "298 K": 16.9, "600 K": 21.6, "1000 K": 23.5}, "isochoric_specific_heat_at_298_K_J_per_g_K": 0.433, "mean_on_site_force_constant_N_per_m": {"La": 192, "Si": 707, "C": 885, "O": 311}, "rms_displacement_along_one_axis_at_298_K_Å": {"La": 0.076, "Si": 0.068, "C": 0.08, "O": 0.097}, "rms_displacement_along_one_axis_at_0_K_Å": {"La": 0.034, "Si": 0.041, "C": 0.051, "O": 0.06}, "rms_displacement_by_axis_at_298_K_Å": {"La": {"a": 0.076, "b": 0.081, "c": 0.073}, "Si": {"a": 0.067, "b": 0.068, "c": 0.069}, "C": {"a": 0.081, "b": 0.076, "c": 0.083}, "O": {"a": 0.095, "b": 0.096, "c": 0.101}}}, "ground_state": {"method": "r²SCAN", "program": "dft", "energy_above_hull_meV_per_atom": 0, "magnetic_order": "none"}, "notes_on_the_results": {"notes": ["The zone's boundary is listed only where a wave doubles the cell. The softest mode there has 73% of its kinetic energy on La and 23% on O. La moves furthest."]}, "run_times": {"this_property": ["r²SCAN single point, 298 runs: from 7 s (22 atoms, 4×4×4 k-mesh) to 63 s (44 atoms, 32 k-points) on 16 vCPUs, summing to 96 min.", "r²SCAN DFPT permittivity and Born charges with their ground state (22 atoms, 48 k-points, further k-points of its own for the field's response): 56 s on 16 vCPUs (Intel Xeon).", "phonopy, phonon spectrum and thermal properties from given force constants (22 atoms): 14 s on 4 vCPUs (Intel Xeon).", "phonopy, phonon density of states from given force constants (22 atoms): 6 s on 4 vCPUs (AMD EPYC).", "phonopy, phonon dispersion from given force constants (22 atoms): 1 s on 4 vCPUs (Intel Xeon).", "Together these used 26 vCPU-hours."]}}